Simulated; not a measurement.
{"material": "amorphous Si₁₆Ge₈S₄₉.₄Se₂₆.₆", "family": "chalcogenide glasses", "design": {"Ge": 8, "As": 0, "Sb": 0, "Si": 16, "Ga": 0, "chalcogens": {"S": 65, "Se": 35}}, "nominal_atomic_percent": {"Si": 16, "Ge": 8, "S": 49.4, "Se": 26.6}, "method": "One small cell of this glass, which a learned potential quenched from the melt. r²SCAN-D3 in the DFT code relaxed the atoms without spin, in a cell whose volume the potential had set, and HSE06 was run on the result. A gap lies between a cell's highest filled and lowest empty levels at Γ. The gap without tail states leaves about four orbitals per hundred atoms out of each band. The formation energy is from the elements' crystals, with no correction. The quench is many orders of magnitude faster than any real melt's, and the glass has no hydrogen or pores, so a deposited film may be denser or lighter. This composition may crystallise or unmix when it is really melted. In tests r²SCAN-D3 lowered the potential's resting cells by 20 to 75 meV/atom, so the potential's structures are approximate.", "check_against_measurements": "None of these values has been checked against measurements.", "atoms_in_the_cell": {"Ge": 7, "S": 39, "Se": 21, "Si": 12}, "shows_crystalline_order": false, "formation_energy_ev_per_atom": -0.311, "r2scan_gap_ev": 1.932, "r2scan_gap_without_tail_states_ev": 2.386, "hse06_gap_ev": 2.659, "hse06_gap_without_tail_states_ev": 3.115, "relaxation": {"converged": true, "steps": 12, "energy_change_ev": -2.013, "largest_force_left_ev_per_angstrom": 0.052}, "structure_from_the_learned_potential": {"cubic_cell_side_angstrom": 13.603, "positions_angstrom": {"Ge": [[1.452, 12.895, 12.263], [0.695, 0.748, 9.201], [0.295, 6.006, 12.761], [12.497, 8.061, 10.467], [1.664, 6.332, 9.588], [9.742, 6.401, 10.282], [1.392, 5.661, 1.867]], "S": [[12.322, 4.236, 4.206], [10.334, 11.149, 4.384], [6.361, 2.887, 5.987], [6.611, 11.859, 10.324], [12.295, 7.546, 12.638], [5.851, 13.414, 7.304], [11.695, 6.408, 9.197], [12.77, 10.861, 0.081], [10.314, 10.803, 2.333], [13.171, 11.745, 11.887], [3.856, 5.92, 9.73], [9.248, 4.931, 5.872], [11.665, 7.402, 5.543], [3.096, 11.592, 11.457], [10.08, 2.22, 10.424], [9.218, 3.585, 2.526], [2.408, 4.962, 6.398], [6.702, 8.172, 5.718], [8.307, 5.275, 8.967], [1.477, 1.266, 11.202], [4.519, 5.546, 2.968], [0.733, 4.812, 10.953], [11.94, 0.219, 2.092], [2.086, 6.911, 0.14], [8.759, 0.652, 10.122], [8.315, 0.015, 2.292], [5.682, 7.922, 0.039], [0.654, 7.016, 3.5], [9.996, 1.752, 5.041], [2.954, 4.257, 2.661], [0.434, 2.661, 8.056], [7.147, 4.209, 10.302], [13.397, 4.541, 0.776], [3.951, 2.575, 8.633], [12.817, 10.412, 6.684], [3.167, 10.126, 12.899], [6.455, 12.695, 12.191], [8.568, 8.207, 6.618], [12.891, 13.428, 5.459]], "Se": [[6.101, 4.786, 1.599], [8.913, 7.357, 3.143], [4.862, 12.732, 9.197], [9.006, 8.643, 10.607], [9.838, 5.246, 12.378], [4.729, 7.625, 8.651], [5.539, 5.772, 13.146], [4.634, 8.765, 11.88], [3.027, 1.617, 5.552], [1.159, 8.588, 10.098], [7.823, 2.248, 13.249], [10.98, 9.863, 10.119], [6.372, 1.779, 4.063], [10.962, 6.904, 2.021], [10.022, 12.612, 12.893], [0.72, 5.978, 7.415], [12.203, 13.255, 9.054], [1.871, 12.664, 8.041], [0.231, 10.736, 3.229], [1.643, 13.373, 0.968], [5.562, 6.571, 6.678]], "Si": [[12.428, 11.449, 4.849], [4.843, 1.673, 6.922], [8.731, 3.453, 11.558], [9.634, 6.94, 5.261], [10.257, 3.778, 4.385], [12.264, 6.352, 3.817], [2.363, 2.979, 7.246], [8.252, 0.282, 12.187], [10.135, 12.802, 1.561], [8.584, 1.779, 3.477], [13.327, 12.386, 7.273], [13.37, 12.275, 1.606]]}}, "structure_relaxed_by_dft": {"cubic_cell_side_angstrom": 13.603, "positions_angstrom": {"Ge": [[1.471, 12.837, 12.477], [0.842, 0.523, 9.31], [0.412, 6.065, 12.594], [12.38, 8.15, 10.288], [1.644, 6.39, 9.22], [9.5, 6.564, 10.395], [1.342, 5.391, 1.688]], "S": [[12.421, 4.043, 4.243], [10.074, 11.372, 4.347], [6.447, 2.932, 6.129], [6.631, 11.645, 10.402], [12.53, 7.703, 12.472], [6.472, 13.32, 7.27], [11.344, 6.52, 9.148], [12.861, 10.833, 0.181], [10.04, 10.858, 2.345], [13.106, 11.888, 12.019], [3.88, 6.338, 9.462], [9.323, 4.929, 5.783], [11.869, 7.355, 5.479], [3.24, 11.636, 11.885], [10.032, 2.362, 10.409], [9.387, 3.481, 2.462], [2.794, 4.551, 6.416], [7.001, 8.477, 5.831], [7.949, 5.551, 9.101], [1.685, 1.102, 11.273], [4.016, 5.385, 3.244], [0.815, 4.94, 10.724], [11.758, 0.276, 2.0], [2.256, 6.66, 0.111], [8.705, 0.808, 10.004], [8.16, 0.076, 2.339], [6.171, 8.33, 13.376], [0.764, 6.747, 3.385], [9.852, 1.723, 5.146], [2.801, 3.894, 2.478], [0.767, 2.434, 8.145], [6.969, 4.304, 10.435], [13.221, 4.592, 0.515], [4.297, 2.246, 8.742], [12.346, 10.53, 6.757], [2.872, 9.811, 12.872], [6.209, 13.051, 11.9], [8.803, 8.12, 6.844], [12.794, 13.52, 5.597]], "Se": [[5.995, 5.383, 2.267], [9.071, 7.632, 3.28], [5.342, 11.998, 8.69], [9.155, 8.783, 11.245], [9.803, 5.279, 12.365], [4.459, 7.996, 8.157], [6.033, 6.115, 0.058], [4.485, 8.642, 11.974], [3.346, 1.125, 5.709], [0.894, 8.644, 9.392], [7.758, 2.28, 13.192], [10.848, 9.949, 10.106], [6.309, 2.192, 4.039], [10.875, 6.587, 2.112], [9.74, 12.535, 12.857], [0.996, 5.64, 7.057], [12.168, 13.44, 9.189], [1.685, 12.255, 8.139], [13.585, 10.799, 3.35], [1.55, 13.393, 1.176], [5.492, 6.966, 6.219]], "Si": [[12.152, 11.599, 4.904], [5.211, 1.415, 7.0], [8.643, 3.54, 11.513], [9.776, 6.957, 5.324], [10.323, 3.672, 4.375], [12.377, 6.154, 3.795], [2.712, 2.597, 7.33], [8.136, 0.352, 12.028], [9.945, 12.836, 1.514], [8.524, 1.823, 3.494], [13.125, 12.403, 7.39], [13.206, 12.312, 1.674]]}}, "run_times": ["a learned potential's quench at 0.5 K/ps in LAMMPS, 4 melts to a run, 4 runs (399 to 401 atoms): 3,884 to 4,084 s each on 4 vCPUs (Intel Xeon).", "a learned potential's quench of 6 small cells in LAMMPS (79 atoms): 173 s on 4 vCPUs (AMD EPYC).", "r²SCAN-D3 relaxation, 6 runs (79 to 83 atoms): 74 to 192 s each on 16 vCPUs (AMD EPYC).", "r²SCAN-D3 single point, 6 runs (79 to 83 atoms): 7 to 29 s each on 16 vCPUs (AMD EPYC, Intel Xeon).", "HSE06 single point, 6 runs (79 to 83 atoms): 19 to 78 s each on 16 vCPUs (AMD EPYC, Intel Xeon)."]}